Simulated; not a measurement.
{"reaction": "Al(CH3)3 + SiHCl → Al(SiHClCH3)(CH3)2", "what": "Insertion in the gas: SiHCl inserts into the Al–CH3 bond.", "about": "One reaction of two uncharged molecules in the gas. The first is a precursor for atomic layer or chemical vapour deposition, a fragment of one or the product of its earlier exchanges, and the other a co-reactant, etchant, by-product or radical that it may meet. Such reactions run where doses overlap, and are only analogues of those on a surface. The reaction was listed by rule, so the same pair may react faster in another way, and its molecules may never have been made. Each is taken as a monomer, though some, such as BH3 and many of Al's, dimerise. Formulas show which atoms are joined, and no multiple bonds.", "method": {"program": "PySCF 2.15.1, in Gaussian basis sets with density fitting. Elements beyond Kr have scalar-relativistic core potentials, and lighter ones no relativity.", "search": "The learned potential OrbMol-v2 searched each molecule's shapes, conformers and spins. It sought the path from random guesses with the bonds half made, and by drawing the free molecules together, and followed each saddle down on both sides. Isomers of one complex are taken to interconvert freely.", "structures": "The lowest few forms of each molecule and the lowest path's saddles were relaxed in ωB97X-D3(BJ), in def2-TZVP with def2-SVP on C and H. So were that path's intermediates, and the reactants' complex and the deepest one where the potential binds them by over 34 kJ/mol, in one whole spin. That functional also gave the harmonic vibrations (by finite differences), the dipoles, the Mayer bond orders and the Hirshfeld charges, whose free atoms are spherical, spin-restricted Hartree–Fock ones.", "energies": "Single points on those structures in def2-TZVPD, with no counterpoise correction. ωB97M-V is the main method, and each molecule has the spin that is lowest in it. Open shells are unrestricted, and so is a singlet saddle, pair's complex or molecule with a partly filled d shell, where ωB97X-D3(BJ) finds that lower. Those states were tested for stability only in that functional, from which the others start. The d⁰ molecules of Cr, Ru and Os were tested too, unless a doubt says otherwise, but are taken as open shells only where all four functionals prefer that by 8 kJ/mol or more, since exact exchange favours it. Other singlet molecules are restricted and untested. r²SCAN has no exact exchange, and usually puts barriers too low. Spin–orbit coupling is left out, but for the levels of free O, OH and halogen atoms, which are from separate first-order PBE0 runs in our DFT code.", "CCSD(T)": "On restricted Hartree–Fock orbitals with a frozen core, in def2-TZVPP, plus MP2's change on going to def2-QZVPP. It isn't extrapolated to a complete basis. Transition metals' outer s and p shells, and the d shells of Ga to Br and In to I, are correlated in these valence bases with no counterpoise correction, which overbinds their saddles and complexes (by up to 26 kJ/mol, or 39%, in a few tests in MP2).", "thermal_terms": "Ideal gases at 1 bar, of rigid rotors with unscaled harmonic vibrations, each in one conformer. The entropy of modes under about 100 cm⁻¹ is damped by Grimme's formula. All the methods share these terms.", "rates": "Transition-state theory from the free reactants over each saddle, with Eckart's tunnelling. That is in series with their meeting, as hard spheres 5 Å across, and with the products' parting, by detailed balance with such a meeting (or for a single product, with its falling apart at kT/h). They're forward rates, in the limit of high pressure, with any complex in a steady state. An error of 10 kJ/mol changes one eightfold at 300 °C. The shared entropies' error can be tenfold too, and isn't in the spread."}, "known_errors": ["Against measurements on small molecules, ωB97M-V missed three of our five marks. Its reaction enthalpies are off by 7 kJ/mol on average (8%) in 27 cases with no transition metal, which passed, and by 20 (24%) in 14 with one, which missed. Its 16 rates of abstraction are off threefold on average, which passed. Its 12 other rates are off twentyfold, and their changes between like cases by 106%, which missed. The worst are its only two of transition metals: Ti(NMe2)4 with NH3 is ten million times too slow, for no known reason, and Fe(CO)4 with H2, which changes spin, 20,000 times too fast. Its 20 activation energies are off by 7 kJ/mol (42%), which missed. In that order CCSD(T), which lacks that Ti case, is off by 6%, 16%, elevenfold, eightfold and 21%. Four more cases have no calculated rate. Nearly all the rates are of silanes and germanes, and none is of Mo, W, Ru, Rh or Ir, nor of an exchange between centres, a silylation, an addition to an oxo or a transfer of O.", "In 47 random cases with a rate, most of them small, a separate search from other random starts gave one over ten times higher in 1 (2%), by 300,000 times, and over ten times lower in 2.", "DFT refines only the potential's lowest saddle for a stage, unless that fails. "], "molecules": {"Al(CH3)3": {"spin": "singlet", "reacting_bonds": ["Al–C 1.96 Å, order 1.05"], "dipole_D": 0.01, "symmetry_number": 6}, "SiHCl": {"spin": "singlet", "dipole_D": 1.05, "symmetry_number": 1}, "Al(SiHClCH3)(CH3)2": {"search": "This form is from a further search, which drew its ligands' loose donor atoms to the metal. It's 3 kJ/mol under the first search's in ωB97M-V, from which the path was sought.", "spin": "singlet", "reacting_bonds": ["Al–Si 2.39 Å, order 0.78", "Si–C 1.87 Å, order 1.13"], "charges_e": ["Al +0.40", "Si +0.19"], "dipole_D": 1.73, "symmetry_number": 1}}, "the_parted_bond_in_the_product": "Al–C 3.82 Å, order 0.00", "reaction_enthalpy_at_298_K_kJ_mol": {"ωB97M-V": -180.9, "PW6B95-D3(BJ)": -195.5, "PBE0-D3(BJ)": -208.3, "r²SCAN-D4": -209.3, "CCSD(T)": -185.7, "range": "28.4 kJ/mol, 14% of their mean size", "signs": "agree"}, "of_which_zero_point_kJ_mol": 14.6, "reaction_entropy_at_298_K_J_mol_K": -164.3, "ωB97M-V_reaction_free_energy_at_1_bar_kJ_mol": {"100 °C": -119.5, "200 °C": -103.2, "300 °C": -87.1, "400 °C": -71.2}, "paths": [{"whole_spin": "singlet", "tries": 64, "path": "The lowest found. A lower one may exist.", "stages": [{"no_barrier": "On the potential the free reactants can fall together into the product with no barrier. ωB97X-D3(BJ) single points at 27 places on that approach, from +2 to -226 kJ/mol over those molecules in their lowest spins, show none over 4 kJ/mol, though one between two of them wouldn't show, and that functional and basis tend to bind more than ωB97M-V does."}], "lowest_complexes_found": [{"what": "an intermediate with both the old and the new bonds, off the path that was found", "enthalpy_over_the_free_reactants_at_298_K_kJ_mol": {"ωB97M-V": -107.1, "PW6B95-D3(BJ)": -115.8, "PBE0-D3(BJ)": -120.6, "r²SCAN-D4": -120.1, "range": "13.5 kJ/mol, 12% of their mean size", "signs": "agree"}, "entropy_at_298_K_J_mol_K": -176.1, "parting": ["Al–C 2.26 Å, order 0.40"], "forming": ["Al–Si 2.88 Å, order 0.14", "Si–C 2.02 Å, order 0.83"], "other_bonds_between_the_two": ["Al–Cl 2.24 Å, order 0.70"], "charge_on_the_first_reactants_atoms_e": 0.09}]}], "rates": {"no_saddle": "The methods enter only by the reaction's free energy, so their agreement says nothing of the rate's error.", "°C": [100, 200, 300, 400], "log10_rate_constant_cm3_per_molecule_and_s": {"hard spheres": [-9.4, -9.4, -9.3, -9.3]}, "ωB97M-V_log10_chance_per_collision": [0.0, 0.0, 0.0, 0.0], "ωB97M-V_limited_at_300_°C_by": "the reactants' meeting, so this is only a ceiling, and the need to line up can make the real rate far lower"}, "doubts": ["A single product has to lose its energy in collisions, so at a reactor's low pressure the rate can be far lower, or the product may fall apart in another way."], "notes_on_the_results": {"doubts": ["In the product an atom bridges the metal and a Si (Si–Cl 2.21 Å, order 0.79), which its formula doesn't show."]}, "run_times": ["search over shapes, conformers and spins, with the learned potential OrbMol-v2, 3 runs (3 to 16 atoms): 14 to 35 s each on 4 vCPUs (AMD EPYC, Intel Xeon).", "ωB97X-D3(BJ) relaxations and vibrations, and single points in four functionals, in PySCF, 2 runs (3 to 13 atoms): 33 to 320 s each on 4 vCPUs (AMD EPYC).", "ωB97X-D3(BJ) relaxations and vibrations, and single points in four functionals, in PySCF, 2 runs (16 atoms): 587 to 681 s each on 8 vCPUs (AMD EPYC, Intel Xeon).", "search for a reaction's path, with the learned potential OrbMol-v2 (16 atoms): 390 s on 16 vCPUs (AMD EPYC).", "ωB97X-D3(BJ) single points along a path, in PySCF (16 atoms): 194 s on 8 vCPUs (AMD EPYC).", "ωB97X-D3(BJ) relaxation of a complex, its vibrations, and single points in four functionals, in PySCF (16 atoms): 834 s on 8 vCPUs (AMD EPYC).", "CCSD(T) in a triple-zeta basis, and MP2 in that and a quadruple-zeta one, in PySCF (13 atoms): 398 s on 8 vCPUs (AMD EPYC).", "CCSD(T) in a triple-zeta basis, and MP2 in that and a quadruple-zeta one, in PySCF (3 atoms): 40 s on 4 vCPUs (AMD EPYC).", "search for forms with a further donor on the metal, with the learned potential OrbMol-v2 (16 atoms): 52 s on 8 vCPUs (AMD EPYC).", "CCSD(T) in a triple-zeta basis, and MP2 in that and a quadruple-zeta one, in PySCF (16 atoms): 2,469 s on 16 vCPUs (Intel Xeon)."]}